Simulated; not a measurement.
{"formula": "Cu3SiSe2S2", "space_group": "C2", "property": "plasma frequency and Fermi velocity", "method": {"name": "r²SCAN", "program": "The DFT code and BoltzTraP2 26.3.1", "known_error": "In our tests on 28 metals, its plasma frequencies missed the measured ones by 13% in the median and were mostly too high, most of all in the magnets Fe and FeSn, at 1.7 and 2.6 times the measured."}, "notes": ["BoltzTraP2 interpolated the bands from 440 irreducible k-points. The sums over the Fermi surface are at 300 K, without spin–orbit coupling. The plasma frequency is Drude's, unscreened. All electrons are taken to have one mean free path λ, which isn't calculated. Correlations that make electrons heavier are left out."], "structure": {"cell": {"a": 11.892, "b": 5.319, "c": 5.331, "beta": 116.34}, "sites": [["Cu", "2a", 0, 0, 0], ["Cu", "4c", 0.2501, 0.519, 0.2786], ["Si", "2b", 0, 0.5316, 0.5], ["Se", "4c", 0.1252, 0.2774, 0.8677], ["S", "4c", 0.1191, 0.759, 0.3804]], "relaxed_in": "r²SCAN", "starting_structure": "a guess, made by putting other elements into another crystal's structure, and relaxing or resizing it with learned potentials"}, "values": {"plasma_frequency_eV": 2.58, "rms_fermi_velocity_1e5_m_per_s": 2.48, "resistivity_times_mean_free_path_1e-16_ohm_m2": 20.2, "lowest_plasma_frequency_eV": 2.49, "highest_plasma_frequency_eV": 2.65, "resistivity_times_mean_free_path_along_best_axis_1e-16_ohm_m2": 18.5, "resistivity_times_mean_free_path_along_worst_axis_1e-16_ohm_m2": 24.0}, "ground_state": {"method": "r²SCAN", "program": "dft", "energy_above_hull_meV_per_atom": 4, "magnetic_order": "none"}, "notes_on_the_results": {"notes": ["The plasma frequency is 2.65 eV along b, 2.62 at 12° from c and 2.49 at 12° from the normal to the bc plane, with a root mean square of 2.58. On their own k-mesh, these sums have 0.78 states per eV and atom at the Fermi level.", "The resistivity times λ is 18.5 × 10⁻¹⁶ Ω m² along b, 19.0 along c and 24.0 normal to the bc plane, with a harmonic mean of 20.2."]}, "run_times": {"this_property": ["r²SCAN single point with band energies, 3 runs (8 atoms, 288 k-points): from 14 s (bands at 121 k-points) to 26 s (bands at 320 k-points) on 16 vCPUs (AMD EPYC), summing to 61 s.", "BoltzTraP2, band interpolation and Boltzmann transport, 2 runs (8 atoms, 3 bands): 3 s (121 irreducible k-points) and 3 s (440 irreducible k-points) on 4 vCPUs (AMD EPYC).", "Together these used 17 vCPU-minutes."]}}